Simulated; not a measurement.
{"reaction": "SiHI2OCH3 + CH3OH → SiI2(OCH3)2 + H2", "what": "Protolysis in the gas: the CH3O of CH3OH takes the place of H on Si, and that leaves with its H.", "about": "One reaction of two uncharged molecules in the gas. The first is a precursor for atomic layer or chemical vapour deposition, a fragment of one or the product of its earlier exchanges, and the other a co-reactant, etchant, by-product or radical that it may meet. Such reactions run where doses overlap, and are only analogues of those on a surface. The reaction was listed by rule, so the same pair may react faster in another way, and its molecules may never have been made. Each is taken as a monomer, though some, such as BH3 and many of Al's, dimerise. Formulas show which atoms are joined, and no multiple bonds.", "method": {"program": "PySCF 2.15.1, in Gaussian basis sets with density fitting. Elements beyond Kr have scalar-relativistic core potentials, and lighter ones no relativity.", "search": "The learned potential OrbMol-v2 searched each molecule's shapes, conformers and spins. It sought the path from random guesses with the bonds half made, and by drawing the free molecules together, and followed each saddle down on both sides. Isomers of one complex are taken to interconvert freely.", "structures": "The lowest few forms of each molecule and the lowest path's saddles were relaxed in ωB97X-D3(BJ), in def2-TZVP with def2-SVP on C and H. So were that path's intermediates, and the reactants' complex and the deepest one where the potential binds them by over 34 kJ/mol, in one whole spin. That functional also gave the harmonic vibrations (by finite differences), the dipoles, the Mayer bond orders and the Hirshfeld charges, whose free atoms are spherical, spin-restricted Hartree–Fock ones.", "energies": "Single points on those structures in def2-TZVPD, with no counterpoise correction. ωB97M-V is the main method, and each molecule has the spin that is lowest in it. Open shells are unrestricted, and so is a singlet saddle, pair's complex or molecule with a partly filled d shell, where ωB97X-D3(BJ) finds that lower. Those states were tested for stability only in that functional, from which the others start. The d⁰ molecules of Cr, Ru and Os were tested too, unless a doubt says otherwise, but are taken as open shells only where all four functionals prefer that by 8 kJ/mol or more, since exact exchange favours it. Other singlet molecules are restricted and untested. r²SCAN has no exact exchange, and usually puts barriers too low. Spin–orbit coupling is left out, but for the levels of free O, OH and halogen atoms, which are from separate first-order PBE0 runs in our DFT code.", "CCSD(T)": "On restricted Hartree–Fock orbitals with a frozen core, in def2-TZVPP, plus MP2's change on going to def2-QZVPP. It isn't extrapolated to a complete basis. Transition metals' outer s and p shells, and the d shells of Ga to Br and In to I, are correlated in these valence bases with no counterpoise correction, which overbinds their saddles and complexes (by up to 26 kJ/mol, or 39%, in a few tests in MP2).", "thermal_terms": "Ideal gases at 1 bar, of rigid rotors with unscaled harmonic vibrations, each in one conformer. The entropy of modes under about 100 cm⁻¹ is damped by Grimme's formula. All the methods share these terms.", "rates": "Transition-state theory from the free reactants over each saddle, with Eckart's tunnelling. That is in series with their meeting, as hard spheres 5 Å across, and with the products' parting, by detailed balance with such a meeting (or for a single product, with its falling apart at kT/h). They're forward rates, in the limit of high pressure, with any complex in a steady state. An error of 10 kJ/mol changes one eightfold at 300 °C. The shared entropies' error can be tenfold too, and isn't in the spread."}, "known_errors": ["Against measurements on small molecules, ωB97M-V missed three of our five marks. Its reaction enthalpies are off by 7 kJ/mol on average (8%) in 27 cases with no transition metal, which passed, and by 20 (24%) in 14 with one, which missed. Its 16 rates of abstraction are off threefold on average, which passed. Its 12 other rates are off twentyfold, and their changes between like cases by 106%, which missed. The worst are its only two of transition metals: Ti(NMe2)4 with NH3 is ten million times too slow, for no known reason, and Fe(CO)4 with H2, which changes spin, 20,000 times too fast. Its 20 activation energies are off by 7 kJ/mol (42%), which missed. In that order CCSD(T), which lacks that Ti case, is off by 6%, 16%, elevenfold, eightfold and 21%. Four more cases have no calculated rate. Nearly all the rates are of silanes and germanes, and none is of Mo, W, Ru, Rh or Ir, nor of an exchange between centres, a silylation, an addition to an oxo or a transfer of O.", "In 47 random cases with a rate, most of them small, a separate search from other random starts gave one over ten times higher in 1 (2%), by 300,000 times, and over ten times lower in 2.", "DFT refines only the potential's lowest saddle for a stage, unless that fails. "], "molecules": {"SiHI2OCH3": {"spin": "singlet", "reacting_bonds": ["Si–H 1.47 Å, order 0.95"], "charges_e": ["Si +0.32"], "dipole_D": 1.32, "symmetry_number": 1}, "CH3OH": {"spin": "singlet", "reacting_bonds": ["H–O 0.96 Å, order 0.98"], "dipole_D": 1.78, "symmetry_number": 1}, "SiI2(OCH3)2": {"spin": "singlet", "reacting_bonds": ["Si–O 1.61 Å, order 1.31"], "charges_e": ["Si +0.38"], "dipole_D": 0.13, "symmetry_number": 2}, "H2": {"spin": "singlet", "reacting_bonds": ["H–H 0.76 Å, order 1.00"], "dipole_D": 0.0, "symmetry_number": 2}}, "reaction_enthalpy_at_298_K_kJ_mol": {"ωB97M-V": -106.6, "PW6B95-D3(BJ)": -104.2, "PBE0-D3(BJ)": -97.6, "r²SCAN-D4": -110.2, "CCSD(T)": -107.5, "range": "12.6 kJ/mol, 12% of their mean size", "signs": "agree"}, "of_which_zero_point_kJ_mol": -18.0, "reaction_entropy_at_298_K_J_mol_K": -54.8, "ωB97M-V_reaction_free_energy_at_1_bar_kJ_mol": {"100 °C": -85.8, "200 °C": -80.1, "300 °C": -74.7, "400 °C": -69.4}, "paths": [{"whole_spin": "singlet", "tries": 160, "path": "The lowest found. A lower one may exist.", "stages": [{"saddle_between": "the reactants' complex and the products' complex, by descents on the potential, whose saddle is like this one", "imaginary_mode_cm-1": "1414i", "enthalpy_over_the_free_reactants_at_298_K_kJ_mol": {"ωB97M-V": 106.7, "PW6B95-D3(BJ)": 105.6, "PBE0-D3(BJ)": 98.6, "r²SCAN-D4": 91.6, "CCSD(T)": 111.7, "range": "20.1 kJ/mol, 20% of their mean size", "signs": "agree"}, "of_which_zero_point_kJ_mol": -5.6, "entropy_at_298_K_J_mol_K": -171.8, "parting": ["Si–H 1.70 Å, order 0.54", "H–O 1.16 Å, order 0.45"], "forming": ["Si–O 1.77 Å, order 0.83", "H–H 1.10 Å, order 0.38"], "other_bonds_between_the_two": ["Si–H 1.87 Å, order 0.19"], "charge_on_the_first_reactants_atoms_e": -0.16, "structure_Å": "C 0.00 0.00 0.00; H -1.07 0.08 -0.25; H 0.53 0.86 -0.44; H 0.40 -0.93 -0.44; O 0.12 -0.01 1.41; Si 1.53 -0.20 2.25; H 2.69 -0.30 3.50; I 2.86 1.64 1.34; I 2.22 -2.44 1.53; C -0.59 -0.78 4.12; H -0.82 -0.55 5.17; H -0.52 -1.87 3.97; H -1.35 -0.35 3.46; O 0.67 -0.16 3.80; H 1.77 -0.37 4.09"}]}], "rates": {"°C": [100, 200, 300, 400], "log10_rate_constant_cm3_per_molecule_and_s": {"ωB97M-V": [-29.7, -26.7, -24.7, -23.2], "PW6B95-D3(BJ)": [-29.5, -26.6, -24.6, -23.1], "PBE0-D3(BJ)": [-28.5, -25.8, -23.9, -22.5], "r²SCAN-D4": [-27.6, -25.0, -23.3, -22.0], "CCSD(T)": [-30.4, -27.2, -25.1, -23.6], "range": [2.8, 2.2, 1.8, 1.6]}, "ωB97M-V_log10_chance_per_collision": [-20.3, -17.4, -15.4, -13.9], "ωB97M-V_limited_at_300_°C_by": "a saddle", "ωB97M-V_tunnelling_factor_at_the_highest_saddle": [5.1, 2.5, 1.8, 1.5]}, "run_times": ["search over shapes, conformers and spins, with the learned potential OrbMol-v2, 4 runs (2 to 13 atoms): 12 to 34 s each on 4 vCPUs (AMD EPYC, Intel Xeon).", "ωB97X-D3(BJ) relaxations and vibrations, and single points in four functionals, in PySCF, 2 runs (9 to 13 atoms): 239 to 2,122 s each on 8 vCPUs (AMD EPYC).", "ωB97X-D3(BJ) relaxations and vibrations, and single points in four functionals, in PySCF, 2 runs (2 to 6 atoms): 8 to 31 s each on 4 vCPUs (AMD EPYC).", "search for a reaction's path, with the learned potential OrbMol-v2, 2 runs (15 atoms): 325 to 406 s each on 16 vCPUs (AMD EPYC).", "ωB97X-D3(BJ) saddle search and vibrations, and single points in four functionals, in PySCF (15 atoms): 719 s on 8 vCPUs (AMD EPYC).", "CCSD(T) in a triple-zeta basis, and MP2 in that and a quadruple-zeta one, in PySCF, 2 runs (13 to 15 atoms): 2,379 to 2,948 s each on 32 vCPUs (AMD EPYC, Intel Xeon).", "CCSD(T) in a triple-zeta basis, and MP2 in that and a quadruple-zeta one, in PySCF (9 atoms): 730 s on 16 vCPUs (Intel Xeon).", "CCSD(T) in a triple-zeta basis, and MP2 in that and a quadruple-zeta one, in PySCF, 2 runs (2 to 6 atoms): 4 to 21 s each on 4 vCPUs (AMD EPYC)."]}